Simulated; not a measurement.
{"capacitor": "A film of tetragonal (P4₂/nmc) ZrO₂ (100), 8 cation planes thick, at the polar bulk's lattice, between RuAl(110) electrodes", "model": "It's a periodic stack at 0 K, which starts as one domain with abrupt, coherent interfaces, though the search may move their outermost anions. One slab of the electrode joins the film's top to the next image's bottom, which shorts the capacitor. The cell's area is 80.0 Å², each plane has 6 of the film's cations, and the electrodes are strained onto it. Below, the bulk is a crystal that is held at the film's lattice in the plane, and relaxed across it. Unless a change is named, the film starts stoichiometric, with each face ending in half of a plane of O, one for each outermost cation. The face's indices are those of the fluorite's cube, and the fourfold axis lies in the plane, along the polar bulk's long axis. Polarisation is counted from the cubic fluorite's, with every O kept between its two planes of cations.", "method": "Plane-wave PAW DFT in VASP 6.6.1 at 520 eV, with 2 irreducible k-points, Gaussian smearing of 0.15 eV and no spin. For each face the learned potential PET-MAD proposed structures, from a basin-hopping search of the registry and the outermost atoms' places, at one orientation of the electrode. Where it found several low ones, they were ranked by three DFT steps each, in a film of 6 cation planes whose middle was held as in the bulk. The whole stack's atoms and its third cell vector were then relaxed in r²SCAN+rVV10, with PET-MAD proposing the steps. Every other method is a single point on that structure. A barrier is the distance from the Fermi level to the film's band edge, extrapolated to its outermost cations along the straight line of the electrostatic potential at its middle's atoms, whose slope is the field. In a polar (001) fluorite that line is fitted with a tail from each face, which falls to 31% a plane, so its field is the one that the middle would have without the faces' distortions. r²SCAN+rVV10's edges are those of a crystal that repeats the film's middle, on a Γ-centred mesh and without spin–orbit coupling. Each other method's edges are those, moved by its difference from r²SCAN+rVV10 in the bulk. r²SCAN+rVV10, PBEsol, LDA and RPBE, whose gaps are too small, are each self-consistent in the whole stack, as is TASK, whose gap is wider. The values with HSE06's edges keep r²SCAN+rVV10's potential and Fermi level in the stack. The polarisation is the Berry phase of the crystal that repeats the middle, and the displacement field adds the electrons' response to the film's field, by PBEsol's optical permittivity. A layer's offset is null where it lacks a fifth or more of the bulk's anions. A contact is a pair within 1.2 times the sum of its covalent radii, and isn't a bond where anions lie between two metals.", "known_errors": "These ideal interfaces miss our marks against measured ones, which are rough, oxidised and full of defects. Our 52 barriers with HSE06's edges are a mean of 0.6 eV (28%) off, counting three that we couldn't calculate as wholly wrong, and their changes between electrodes 0.47 eV (94%), with 71% of signs right. In GaN the Fermi level always came out too near the valence band, by up to 1.2 eV. In our own tests, HSE06 in the whole stack differed from its edges alone by a mean of 0.15 eV, and by up to 0.7 (25%). An electrode twice as thick moved two stacks' barriers by up to 0.07 eV (3%), and Quantum ESPRESSO matched VASP's PBEsol barriers to a mean of 0.01 eV (under 1%). These energies have no measured values to be checked against. Faces of nearly the same energy can have very different barriers, and the search can miss a lower one. Between HfO₂, Hf₀.₅Zr₀.₅O₂ and ZrO₂ on one electrode, beyond the usual shift between those films, 30% of the barriers differed by over 0.25 eV (14% of their mean), and the worst by 2.5 eV, which can reverse the change on switching. So such a difference may come from the face that was found, and not from the film or electrode.", "numerical_checks": "The relaxation took 12 DFT points, and left a largest force of 0.016 eV/Å. A single point with spin kept some moments, but changed the energy by under 0.005 eV a cell, which is too little to tell whether the stack is magnetic. A finer k-mesh moves PBEsol's barriers by up to 0.011 eV (0.3% of its gap), and the voltage across the film from -0.010 to -0.010 V.", "the_film's_bulk": {"lattice": "held at the film's in the plane", "atoms_in_its_cell": 12, "that_cell's_r²SCAN+rVV10_edges_A": [5.269, 5.059, 5.077], "angles_deg": [90.0, 90.0, 90.0], "gaps_eV": {"r²SCAN+rVV10": 4.65, "PBEsol": 4.06, "LDA": 4.02, "RPBE": 4.16, "TASK": 5.35, "HSE06": 5.77}, "the_polar_phase's_r²SCAN+rVV10_polarisation_across_the_film_uC_per_cm2": 54.3, "its_PBEsol_optical_permittivity": 5.43}, "the_electrodes": {"crystal": "CsCl-type RuAl", "face": "RuAl(110)", "r²SCAN+rVV10_bulk_a_b_c_A": [2.981, 2.981, 2.981], "principal_strains_to_fit_the_film_percent": [3.9, 2.1], "atomic_planes": 5, "atoms_in_its_first_plane": {"Al": 6, "Ru": 6}}, "against_the_polar_film": {"about": "Both capacitors have the same atoms and the polar bulk's lattice in the plane, and each has its own lowest interfaces.", "this_film": "It stays tetragonal.", "the_polar_film": "It stays polar, with 107% of the bulk's polarisation across its middle.", "energy_over_the_polar_capacitor_meV_per_formula_unit": {"r²SCAN+rVV10": 23.0, "PBEsol": 29.0, "LDA": 19.0, "RPBE": 46.0, "the_methods_agree_in_sign": "yes", "PBEsol_on_a_finer_k-mesh": 28.0, "r²SCAN+rVV10_with_spin": 24.0}, "the_same_for_the_bulk_crystals_in_that_plane_meV_per_formula_unit": {"r²SCAN+rVV10": 33.0, "PBEsol": 36.0, "LDA": 33.0, "RPBE": 43.0}, "what_the_two_interfaces_and_the_field_add_to_that_difference_J_per_m2": {"r²SCAN+rVV10": -0.1, "PBEsol": -0.07, "LDA": -0.13, "RPBE": 0.03}}, "the_film": {"outcome": "It stays tetragonal.", "between_the_outermost_cation_planes_A": 17.65, "barriers_at_the_bottom_and_top_eV": {"HSE06's edges on r²SCAN+rVV10's line-up": {"for_electrons": [1.57, 1.56], "for_holes": [4.18, 4.19]}, "r²SCAN+rVV10": {"for_electrons": [1.15, 1.13], "for_holes": [3.48, 3.49]}, "PBEsol": {"for_electrons": [0.91, 0.9], "for_holes": [3.12, 3.13]}, "LDA": {"for_electrons": [0.86, 0.85], "for_holes": [3.14, 3.14]}, "RPBE": {"for_electrons": [0.97, 0.96], "for_holes": [3.16, 3.17]}, "TASK": {"for_electrons": [1.42, 1.41], "for_holes": [3.9, 3.92]}, "PBEsol_on_a_finer_k-mesh": {"for_electrons": [0.92, 0.92], "for_holes": [3.11, 3.12]}}, "upward_field_in_the_film_MV_per_cm": {"r²SCAN+rVV10": -0.1, "PBEsol": -0.1, "LDA": 0.0, "RPBE": 0.0, "TASK": -0.1}, "r²SCAN+rVV10_in_the_middle": {"upward_polarisation_of_its_structure_at_no_field_uC_per_cm2": -0.7, "upward_displacement_field_uC_per_cm2": -0.7, "strain_across_the_film_percent": 0.1}, "r²SCAN+rVV10_cation_planes_from_the_bottom": {"height_A": [0.0, 2.47, 5.02, 7.56, 10.1, 12.64, 15.2, 17.65], "cations'_offset_above_their_layer's_anions_A": [null, 0.0, 0.0, 0.0, 0.0, 0.0, 0.01, null], "that_offset_in_the_bulk_A": [0.0, 0.0, 0.0, 0.0, 0.0, 0.0, 0.0, 0.0], "states_at_the_Fermi_level_per_eV_and_cation": [0.083, 0.0054, 0.00033, 3.2e-05, 2.9e-05, 0.00031, 0.0046, 0.077], "cations'_mean_Bader_charge_e": [2.42, 2.67, 2.68, 2.68, 2.68, 2.68, 2.67, 2.41]}, "r²SCAN+rVV10_interfaces": {"bottom": {"outermost_cations_to_the_electrode's_first_plane_A": 2.53, "that_plane's_buckling_A": 0.57, "outermost_non-metals'_heights_beyond_those_cations_A": {"O": [0.99, 1.02, 1.05, 1.11, 1.16, 1.25]}, "contacts_from_the_film_to_the_electrode": [{"pair": "O–Al", "per_nm2": 8.8, "shortest_and_mean_A": [1.81, 1.9]}, {"pair": "O–Ru", "per_nm2": 8.8, "shortest_and_mean_A": [2.18, 2.24]}, {"pair": "Zr–Ru", "per_nm2": 15.0, "shortest_and_mean_A": [2.77, 3.18]}, {"pair": "Zr–Al", "per_nm2": 12.5, "shortest_and_mean_A": [2.94, 3.16]}], "Bader_charge_of_the_electrode's_nearer_half_e_per_nm2": 2.71, "outermost_non-metals'_mean_Bader_charges_e": {"O": -1.42}, "search": "PET-MAD relaxed 192 structures, and DFT tried 4. In J/m² over the chosen one they had 0.00, 0.02, 0.01, 0.04 in r²SCAN+rVV10, roughly, and 0.00, 0.03, 0.04, 0.04 on PET-MAD."}, "top": {"outermost_cations_to_the_electrode's_first_plane_A": 2.55, "that_plane's_buckling_A": 0.45, "outermost_non-metals'_heights_beyond_those_cations_A": {"O": [1.03, 1.03, 1.04, 1.04, 1.24, 1.29]}, "contacts_from_the_film_to_the_electrode": [{"pair": "O–Al", "per_nm2": 7.5, "shortest_and_mean_A": [1.81, 1.82]}, {"pair": "O–Ru", "per_nm2": 10.0, "shortest_and_mean_A": [2.21, 2.29]}, {"pair": "Zr–Ru", "per_nm2": 13.8, "shortest_and_mean_A": [2.69, 3.12]}, {"pair": "Zr–Al", "per_nm2": 11.3, "shortest_and_mean_A": [2.9, 3.14]}], "Bader_charge_of_the_electrode's_nearer_half_e_per_nm2": 2.8, "outermost_non-metals'_mean_Bader_charges_e": {"O": -1.42}, "search": "PET-MAD relaxed 192 structures, and DFT tried 4. In J/m² over the chosen one they had 0.05, 0.05, 0.00, 0.02 in r²SCAN+rVV10, roughly, and -0.04, -0.01, 0.00, 0.01 on PET-MAD."}}, "r²SCAN+rVV10_structure": {"formula": "O96Zr48Al30Ru30", "cell_A": [[5.269, 0.0, 0.0], [0.0, 15.177, 0.0], [-0.585, 2.405, 30.953]], "only_these_atoms_are_printed": "those from 0.7 Å inside the outermost cations' planes to 3.7 Å outside", "atoms_x_y_z_A": "Ru 2.41 3.32 -2.80; Al 5.01 11.02 -2.76; Al 1.27 13.56 -2.69; Ru 0.43 0.85 -2.69; Al 2.87 8.78 -2.64; Al 1.21 6.12 -2.55; Ru 2.22 11.28 -2.50; Ru 3.91 13.48 -2.48; Al 5.00 3.32 -2.38; Al 3.11 0.64 -2.36; Ru 0.35 8.50 -2.33; Ru 3.98 5.64 -2.24; O 4.16 11.56 -1.25; O 4.33 1.64 -1.16; O 3.84 8.88 -1.11; O 1.00 3.41 -1.05; O 1.84 0.75 -1.02; O 2.12 5.81 -0.99; Zr 0.01 0.09 -0.04; Zr 2.60 2.50 -0.01; Zr 0.07 9.99 0.00; Zr 2.74 12.54 0.01; Zr 0.22 5.08 0.02; Zr 2.78 7.49 0.03; Zr 0.00 7.45 17.55; Zr 2.61 10.07 17.59; Zr 5.22 2.51 17.63; Zr 2.80 5.06 17.69; Zr 0.09 12.61 17.71; Zr 2.88 15.05 17.72; O 4.59 0.71 18.68; O 3.57 13.34 18.68; O 3.56 3.34 18.69; O 4.79 5.81 18.69; O 1.53 11.44 18.89; O 0.08 8.94 18.94; Ru 1.46 5.71 19.94; Ru 3.47 8.70 20.07; Al 0.52 0.69 20.08; Ru 5.03 10.80 20.08; Ru 1.63 13.58 20.09; Al 2.47 3.38 20.15; Ru 5.21 3.28 20.24; Al 3.98 6.09 20.29; Al 1.03 8.25 20.32; Al 4.32 13.31 20.33; Ru 3.11 0.79 20.35; Al 2.46 10.93 20.38"}}, "run_times": ["r²SCAN+rVV10 relaxation of the film's bulk crystal in VASP, 2 runs (12 atoms): 286 to 608 s each on 32 vCPUs (AMD EPYC).", "r²SCAN+rVV10, PBEsol, LDA, RPBE, TASK band edges of the film's bulk crystal in VASP, 2 runs (12 atoms): 91 to 92 s each on 32 vCPUs (AMD EPYC).", "HSE06 band edges of the film's bulk crystal in VASP, 2 runs (12 atoms): 2,387 to 3,294 s each on 32 vCPUs (AMD EPYC).", "r²SCAN+rVV10 Berry phases and PBEsol optical permittivity of the film's bulk crystal in VASP (12 atoms): 736 s on 32 vCPUs (AMD EPYC).", "r²SCAN+rVV10 relaxation of an electrode's bulk crystal in VASP (2 atoms): 301 s on 16 vCPUs (AMD EPYC).", "search for an interface's structure with the learned potential PET-MAD, 4 runs (132 atoms): 456 to 876 s each on 32 vCPUs (AMD EPYC, Intel Xeon).", "first relaxation of a capacitor with the learned potential PET-MAD, 16 runs (168 to 204 atoms): 14 to 32 s each on 8 vCPUs (AMD EPYC, Intel Xeon).", "r²SCAN+rVV10 relaxation of a capacitor in VASP, with steps from PET-MAD, 16 runs (168 to 204 atoms): 1,271 to 9,189 s each on 32 vCPUs (AMD EPYC, Intel Xeon).", "r²SCAN+rVV10 single point of a capacitor in VASP, with Bader charges by critic2, 2 runs (204 atoms): 1,250 to 1,518 s each on 32 vCPUs (AMD EPYC, Intel Xeon).", "PBEsol, LDA, RPBE single points of a capacitor in VASP, 2 runs (204 atoms): 1,525 to 1,628 s each on 32 vCPUs (AMD EPYC, Intel Xeon).", "PBEsol single point of a capacitor in VASP, 2 runs (204 atoms): 1,471 to 2,113 s each on 32 vCPUs (AMD EPYC).", "r²SCAN+rVV10 single point of a capacitor with spin in VASP, 2 runs (204 atoms): 3,338 to 4,076 s each on 32 vCPUs (AMD EPYC, Intel Xeon).", "TASK single point of a capacitor in VASP, 2 runs (204 atoms): 1,580 to 2,044 s each on 32 vCPUs (AMD EPYC, Intel Xeon).", "r²SCAN+rVV10 band edges and Berry phase of a crystal that repeats the film's middle in VASP, 2 runs (12 atoms): 76 to 119 s each on 32 vCPUs (AMD EPYC)."]}